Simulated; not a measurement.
{"property": "local vibrational modes of a defect", "host": "zinc-blende GaAs", "formula": "GaAs", "defect": "O on a site of As paired with O on a site of As", "symbol": "O_As–O_As", "charge": "+2", "space_group_of_the_host": "F-43m", "series": ["Local modes of O on a site of As paired with another defect, in zinc-blende GaAs", "Local modes of O_As–O_As in zinc-blende GaAs, by charge", "Local modes of O_As–O_As(+2) across hosts"], "method": "Every value is calculated by DFT, and not measured, in the plane-wave PAW program VASP 6.6.1, and is in the meta-GGA r²SCAN unless it's under another method's name. The cell has 64 sites, on the lattice of r²SCAN in our DFT code, with a shifted 2×2×2 k-mesh, a cutoff of 500 eV and the PAW files As_GW, Ga_d_GW and O_GW_new. Its charge has a uniform background, and its forces no correction for that. Each run began with a rough one in PBEsol, from neutral atoms, whose mismatch in charge can set off a BRMIX warning there. The form and spin that it starts from were the lowest at this charge in HSE06, in a search of many sites, shapes and spins in our DFT code, on an earlier build, in which this charge is stable for some Fermi levels. That leaves out states whose carrier spreads into the host's bands. Such a search misses a lower form in about 4% of cases. r²SCAN relaxed that start, and moved each light atom (O#2 and O#1) by ±0.02 Å along three axes. The other force constants began as the perfect supercell's in r²SCAN, with guessed springs for new bonds. Those that a local mode needs were then calculated, by further moves along it, until at least 95% of it lay along calculated moves. That analysis is by our own code. To compare methods, r²SCAN, the screened hybrid HSE06 and the GGAs PBEsol and RPBE were each set to relax the defect in a cell of 64 sites with one k-point, and to move it there along the highest of those modes, up to three (only the highest of a degenerate set), allowing for a small change in their shape. All keep that one lattice. Each method's own would change its values. There is no dispersion term, spin–orbit coupling, temperature or zero-point expansion of the lattice.", "lab_check": "For modes of heavier atoms, r²SCAN passed a check against 45 measured lines in semiconductors, with none in an oxide. It found no mode for one. Its harmonic values of the rest were 2.0% off on average and 9% at worst, and its changes between defects in one host were 8% off, with the right sign in 269 of the 270 that were over 3%. HSE06 was about 2% off, and PBEsol and RPBE 3 to 4% too low. Over both H and heavier atoms, 45 isotope shifts were 4.6% off. Most of the measured lines were read in abstracts, reviews and tables, and no mode in a gap of the host's bands was among them.", "known_error": "No larger cell was tried in this host. In silicon, a cell of this size with this k-mesh mostly gave wavenumbers up to 3% lower than one of 216 sites, and another structure for H beside Pt or Ag. Harder PAW files at 950 eV changed 115 defects' modes by 0.5% on average and 7% at most. Moving every atom changed three defects' by at most 0.2%. A mode near a band's edge can count as local in one cell and not in another, and one can be missed if it's weakly localised, above all in a gap, or if it lies mostly on a displaced neighbour. Under 1,000 cm⁻¹ HSE06's values, which come from its forces, are now and then rough. ", "definitions": "A local mode here lies outside the perfect crystal's phonon bands (over 1% above their top, or in a gap and 2.5% clear of them), and has at least 30% of its kinetic energy on the light atoms and their neighbours. The defect's other atoms may have modes of their own, which are given apart, and only where they were calculated and lie over 2% above the bands. The point group is that of the atoms within about 3 Å of the defect, to 0.05 Å. Modes that it makes degenerate are given as one, at their mean, since the cell's shape and its k-points can split them, and can lower the point group too. Wavenumbers are harmonic unless they're called anharmonic, and are for each element's commonest isotope. Whether a mode shows in infrared absorption or Raman scattering isn't calculated. A light atom's force constants and own wavenumbers are with every other atom held, along its three principal axes, and aren't lines of a spectrum. Its quartiles are those of the wavenumbers among which its kinetic energy along that axis is shared once all atoms move. Inside the host's bands these are rough, since they rest mostly on the perfect crystal's force constants, and are no sharp lines. A small v is a vacancy.", "structure_in_r²SCAN": {"shape": "One O lies 0.59 Å from a 4-fold site of As, with 3 Ga at 1.98 to 2.03 Å. One O lies 0.59 Å from a 4-fold site of As, with 3 Ga at 1.98 to 2.03 Å. Those two atoms are 3.09 Å apart.", "point_group": "C2v", "atoms_Å": {"O#1": "0.000 0.000 0.000", "O#2": "-2.181 2.183 0.000", "Ga#3": "-1.091 1.091 1.249", "Ga#4": "-1.216 3.666 -0.986", "Ga#5": "-0.964 -1.483 -0.986", "Ga#6": "-3.664 1.218 -0.986", "Ga#7": "1.483 0.965 -0.986"}, "largest_force_left_eV/Å": 0.005}, "electrons_in_r²SCAN": {"net_spin_μB": 0, "least_gap_within_one_spin_at_the_k_point_eV": 1.21, "energies_of_other_net_spins_above_it_unrelaxed_with_64_sites_and_one_k_point_eV": {"2 μB": 1.25}}, "top_of_the_host's_phonon_bands_in_r²SCAN": "285 cm⁻¹, from the force constants of a perfect cell of 216 sites. Those lack the long-range field of the longest longitudinal optical waves, which may lie higher, or in a gap. Without that field a gap among the optical bands can also close, and a mode in it then isn't listed.", "local_modes": [{"r²SCAN_wavenumber_cm⁻¹": 445, "degeneracy": 1, "lies": "56% above the host's phonon bands", "motion": "It's shared by O#1 and O#2.", "shares_of_its_kinetic_energy": {"O#2": 0.47, "O#1": 0.46, "Ga#3": 0.04}, "moves_for_a_longest_of_1": {"O#1": "0.50 -0.50 -0.70", "O#2": "-0.50 0.50 -0.71", "Ga#3": "0.00 0.00 0.14", "Ga#4": "0.01 -0.03 0.04", "Ga#5": "-0.01 0.03 0.04", "Ga#6": "0.03 -0.01 0.04", "Ga#7": "-0.03 0.01 0.04"}, "changes_of_bonds_with_those_moves": {"O#2–Ga#3": 1.08, "O#2–Ga#4": -0.51, "O#2–Ga#6": -0.51, "O#1–Ga#3": 1.07, "O#1–Ga#5": -0.51, "O#1–Ga#7": -0.5}, "direction_of_O#2's_move": "10° from a ⟨111⟩ direction", "isotopes_in_r²SCAN": [{"change": "¹⁸O in place of ¹⁶O at O#2 and O#1", "wavenumber_cm⁻¹": 422, "shift_cm⁻¹": -23.6}], "by_method_with_64_sites_and_one_k_point_cm⁻¹": {"r²SCAN": 444, "HSE06": 442, "PBEsol": 429, "RPBE": 411}, "methods'_range_as_%_of_their_mean": 7.7}, {"r²SCAN_wavenumber_cm⁻¹": 404, "degeneracy": 1, "lies": "42% above the host's phonon bands", "motion": "It's shared by O#1 and O#2.", "shares_of_its_kinetic_energy": {"O#1": 0.46, "O#2": 0.45, "Ga#3": 0.04}, "moves_for_a_longest_of_1": {"O#1": "0.06 0.78 0.62", "O#2": "0.06 0.77 -0.62", "Ga#3": "0.05 -0.14 0.00", "Ga#4": "-0.01 -0.05 0.04", "Ga#5": "-0.01 -0.05 -0.04", "Ga#6": "-0.01 -0.06 0.02", "Ga#7": "-0.01 -0.06 -0.02"}, "changes_of_bonds_with_those_moves": {"O#2–Ga#3": 0.88, "O#2–Ga#4": -0.95, "O#2–Ga#6": 0.13, "O#1–Ga#3": -0.89, "O#1–Ga#5": 0.96, "O#1–Ga#7": -0.14}, "direction_of_O#1's_move": "7° from a ⟨110⟩ direction", "isotopes_in_r²SCAN": [{"change": "¹⁸O in place of ¹⁶O at O#2 and O#1", "wavenumber_cm⁻¹": 383, "shift_cm⁻¹": -21.0}], "by_method_with_64_sites_and_one_k_point_cm⁻¹": {"r²SCAN": 403, "HSE06": 396, "PBEsol": 389, "RPBE": 375}, "methods'_range_as_%_of_their_mean": 7.2}, {"r²SCAN_wavenumber_cm⁻¹": 403, "degeneracy": 1, "lies": "41% above the host's phonon bands", "motion": "It's shared by O#1 and O#2.", "shares_of_its_kinetic_energy": {"O#1": 0.46, "O#2": 0.45, "Ga#3": 0.03}, "moves_for_a_longest_of_1": {"O#1": "-0.83 -0.30 0.46", "O#2": "-0.83 -0.30 -0.46", "Ga#3": "0.13 -0.01 0.00", "Ga#4": "0.06 0.02 0.01", "Ga#5": "0.06 0.02 -0.01", "Ga#6": "0.05 0.03 0.03", "Ga#7": "0.05 0.03 -0.03"}, "changes_of_bonds_with_those_moves": {"O#2–Ga#3": 0.66, "O#2–Ga#4": 0.43, "O#2–Ga#6": -1.04, "O#1–Ga#3": -0.66, "O#1–Ga#5": -0.43, "O#1–Ga#7": 1.04}, "direction_of_O#1's_move": "23° from a ⟨111⟩ direction", "isotopes_in_r²SCAN": [{"change": "¹⁸O in place of ¹⁶O at O#2 and O#1", "wavenumber_cm⁻¹": 382, "shift_cm⁻¹": -20.9}], "by_method_with_64_sites_and_one_k_point_cm⁻¹": {"r²SCAN": 406, "HSE06": 408, "PBEsol": 396, "RPBE": 385}, "methods'_range_as_%_of_their_mean": 5.7}, {"r²SCAN_wavenumber_cm⁻¹": 385, "degeneracy": 1, "lies": "35% above the host's phonon bands", "motion": "It's shared by O#1 and O#2.", "shares_of_its_kinetic_energy": {"O#2": 0.47, "O#1": 0.47}, "moves_for_a_longest_of_1": {"O#1": "0.71 0.70 0.00", "O#2": "-0.71 -0.71 0.00", "Ga#4": "0.05 0.06 -0.01", "Ga#5": "-0.05 -0.06 -0.01", "Ga#6": "0.06 0.05 0.01", "Ga#7": "-0.06 -0.05 0.01"}, "changes_of_bonds_with_those_moves": {"O#2–Ga#4": 0.93, "O#2–Ga#6": -0.93, "O#1–Ga#5": 0.92, "O#1–Ga#7": -0.92}, "direction_of_O#2's_move": "0° from a ⟨110⟩ direction", "isotopes_in_r²SCAN": [{"change": "¹⁸O in place of ¹⁶O at O#2 and O#1", "wavenumber_cm⁻¹": 364, "shift_cm⁻¹": -20.6}]}, {"r²SCAN_wavenumber_cm⁻¹": 304, "degeneracy": 1, "lies": "7% above the host's phonon bands", "motion": "It's shared by O#1 and O#2.", "shares_of_its_kinetic_energy": {"O#2": 0.38, "O#1": 0.37, "Ga#4": 0.03, "Ga#5": 0.03, "Ga#6": 0.03, "Ga#7": 0.03}, "moves_for_a_longest_of_1": {"O#1": "0.52 -0.52 0.67", "O#2": "-0.52 0.52 0.67", "Ga#3": "0.00 0.00 -0.05", "Ga#4": "0.07 -0.05 -0.10", "Ga#5": "-0.07 0.05 -0.10", "Ga#6": "0.05 -0.07 -0.10", "Ga#7": "-0.05 0.07 -0.10"}, "changes_of_bonds_with_those_moves": {"O#2–Ga#3": 0.12, "O#2–Ga#4": 0.24, "O#2–Ga#6": 0.24, "O#1–Ga#3": 0.12, "O#1–Ga#5": 0.24, "O#1–Ga#7": 0.24}, "direction_of_O#2's_move": "7° from a ⟨111⟩ direction", "isotopes_in_r²SCAN": [{"change": "¹⁸O in place of ¹⁶O at O#2 and O#1", "wavenumber_cm⁻¹": 292, "shift_cm⁻¹": -12.0}]}, {"r²SCAN_wavenumber_cm⁻¹": 290, "degeneracy": 1, "lies": "2% above the host's phonon bands, but so near them that the longest longitudinal optical waves, which the cell lacks, may reach it", "shares_of_its_kinetic_energy": {"O#1": 0.23, "O#2": 0.22, "Ga#3": 0.11, "Ga#5": 0.06, "Ga#4": 0.06, "Ga#6": 0.06, "Ga#7": 0.06}, "moves_for_a_longest_of_1": {"O#1": "0.49 -0.49 0.72", "O#2": "0.49 -0.49 -0.72", "Ga#3": "-0.23 0.23 0.00", "Ga#4": "-0.17 -0.04 0.17", "Ga#5": "-0.17 -0.03 -0.18", "Ga#6": "0.04 0.17 0.17", "Ga#7": "0.04 0.17 -0.18"}, "changes_of_bonds_with_those_moves": {"O#2–Ga#3": -0.34, "O#2–Ga#4": -0.41, "O#2–Ga#6": -0.42, "O#1–Ga#3": 0.34, "O#1–Ga#5": 0.42, "O#1–Ga#7": 0.42}, "direction_of_O#1's_move": "11° from a ⟨111⟩ direction", "isotopes_in_r²SCAN": [{"change": "¹⁸O in place of ¹⁶O at O#2 and O#1", "no_value": "It then mixes with other modes, or no longer counts as local."}]}], "light_atoms_in_r²SCAN": [{"atom": "O#2", "neighbours_Å": {"Ga#3": 1.985, "Ga#4": 2.025, "Ga#6": 2.026}, "principal_axes": [{"axis": "0.47 -0.48 0.74", "force_constant_eV/Å²": 9.86, "own_wavenumber_cm⁻¹": 409, "quartiles_cm⁻¹": [400, 400, 450]}, {"axis": "0.71 0.70 0.01", "force_constant_eV/Å²": 8.54, "own_wavenumber_cm⁻¹": 381, "quartiles_cm⁻¹": [380, 380, 400]}, {"axis": "-0.52 0.53 0.67", "force_constant_eV/Å²": 4.16, "own_wavenumber_cm⁻¹": 266, "quartiles_cm⁻¹": [220, 290, 300]}]}, {"atom": "O#1", "neighbours_Å": {"Ga#3": 1.985, "Ga#5": 2.025, "Ga#7": 2.026}, "principal_axes": [{"axis": "-0.47 0.48 0.74", "force_constant_eV/Å²": 9.85, "own_wavenumber_cm⁻¹": 409, "quartiles_cm⁻¹": [400, 400, 450]}, {"axis": "0.71 0.70 -0.01", "force_constant_eV/Å²": 8.55, "own_wavenumber_cm⁻¹": 381, "quartiles_cm⁻¹": [380, 380, 400]}, {"axis": "-0.52 0.53 -0.67", "force_constant_eV/Å²": 4.15, "own_wavenumber_cm⁻¹": 266, "quartiles_cm⁻¹": [220, 290, 300]}]}], "bonds_by_method_with_64_sites_and_one_k_point_Å": {"mean from O#2 to Ga#3, Ga#4 and Ga#6": {"r²SCAN": 2.011, "HSE06": 2.005, "PBEsol": 2.005, "RPBE": 2.031}, "mean from O#1 to Ga#3, Ga#5 and Ga#7": {"r²SCAN": 2.011, "HSE06": 2.005, "PBEsol": 2.005, "RPBE": 2.036}}, "host_crystal": {"primitive_cell_Å": ["2.8340 -2.8341 0.0000", "-2.8340 0.0000 -2.8340", "2.8340 2.8341 0.0000"], "supercell_matrices": {"64 sites": [[2, 4, 2], [2, 0, 2], [2, 0, -2]]}}, "run_times": ["r²SCAN relaxation, force constants and local modes, in VASP, in the small cell, on a 2×2×2 k-mesh (64 atoms): 7,557 s on 32 vCPUs (Intel Xeon).", "r²SCAN relaxation and displacements, in VASP, in the small cell (64 atoms): 1,796 s on 16 vCPUs (AMD EPYC).", "HSE06 relaxation and displacements, in VASP, in the small cell (64 atoms): 1,984 s on 32 vCPUs (Intel Xeon).", "PBEsol relaxation and displacements, in VASP, in the small cell (64 atoms): 688 s on 16 vCPUs (Intel Xeon).", "RPBE relaxation and displacements, in VASP, in the small cell (64 atoms): 834 s on 16 vCPUs (Intel Xeon).", "r²SCAN single point at another spin, in VASP, in the small cell (64 atoms): 128 s on 32 vCPUs (Intel Xeon)."]}